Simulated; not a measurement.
{"formula": "Ba2RhOF6", "space_group": "Cc", "property": "a calculation that gave no result", "of": {"calculation": "the phonons' Boltzmann equation", "settings": {"functional": "r2SCAN", "temperature": 300, "grain": 100}}, "method": {"name": "the phonons' Boltzmann equation, for the crystal as relaxed in r²SCAN", "program": "dft"}, "notes": ["The remaining notes are on the crystal's structure and ground state.", "r²SCAN can choose the wrong magnetic order, or give one to a crystal that really has none."], "caution": "The crystal's structure or ground state is in some doubt; see the notes after the results.", "structure": {"cell": {"a": 11.445, "b": 9.377, "c": 7.035, "beta": 125.48}, "sites": [["Ba", "4a", 0, 0.1208, 0], ["Ba", "4a", 0.2022, 0.3291, 0.6559], ["Rh", "4a", 0.3762, 0.003, 0.5402], ["O", "4a", 0.368, 0.0738, 0.783], ["F", "4a", 0.0026, 0.1479, 0.3754], ["F", "4a", 0.0635, 0.4082, 0.1753], ["F", "4a", 0.1863, 0.089, 0.8893], ["F", "4a", 0.2796, 0.185, 0.3779], ["F", "4a", 0.318, 0.4619, 0.0504], ["F", "4a", 0.4762, 0.1721, 0.2089]], "relaxed_in": "r²SCAN", "starting_structure": "a guess, made by putting other elements into another crystal's structure, and relaxing or resizing it with learned potentials"}, "ground_state": {"method": "r²SCAN", "program": "dft", "energy_above_hull_meV_per_atom": 3, "magnetic_order": "antiferromagnetic"}, "notes_on_the_results": {"notes": ["The conductivity isn't settled, since in 1 of the first 2 pairs of displaced supercells the electrons settled with other magnetic moments than the crystal's at rest.", "The remaining notes are on the crystal's structure and ground state.", "In r²SCAN, a gap as narrow as this crystal's is often half the real one, or less."]}, "run_times": {"this_calculation": ["Drawing of randomly displaced supercells: 3 s on 4 vCPUs (AMD EPYC).", "r²SCAN single point, 4 runs (spin-polarised): from 83 s (60 atoms, 24 k-points) to 3.0 min (100 atoms, 12 k-points) on 16 vCPUs (Intel Xeon), summing to 8.1 min.", "Together these used 2.2 vCPU-hours."]}}